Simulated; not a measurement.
{"formula": "K2NbSi6O15", "space_group": "P-1", "property": "effective masses", "method": {"name": "r²SCAN without spin–orbit coupling or phonons, as the bare bands' conductivity masses, averaged over each edge's carriers at 300 K", "program": "The DFT code and BoltzTraP2 26.3.1"}, "notes": ["A carrier's mass is the harmonic mean over directions.", "The distance to the next band is the least at one k-point, among the states within 0.1 eV of the edge.", "A density-of-states mass is that of one band with both spins which would hold as many carriers.", "The moments are held in their order, which a real crystal may have lost at 300 K. Another order, even of nearly the same energy, can halve or double a heavy mass.", "Values are capped at 50 mₑ. A heavier mass is only rough, and the interpolation's noise can make it far too light.", "Coordinates of k are in the reciprocal axes of the conventional cell.", "The remaining notes are on the crystal's structure and ground state.", "r²SCAN can choose the wrong magnetic order, or give one to a crystal that really has none."], "caution": "Some of these results are doubtful; see the notes after them.", "structure": {"cell": {"a": 6.961, "b": 7.339, "c": 7.608, "alpha": 100.22, "beta": 105.14, "gamma": 112.51}, "sites": [["K", "2i", 0.2943, 0.7192, 0.8198], ["Nb", "1a", 0, 0, 0], ["Si", "2i", 0.1512, 0.8329, 0.3659], ["Si", "2i", 0.3036, 0.1894, 0.742], ["Si", "2i", 0.3198, 0.5017, 0.3179], ["O", "1h", 0.5, 0.5, 0.5], ["O", "2i", 0.1136, 0.2628, 0.6593], ["O", "2i", 0.1253, 0.275, 0.1951], ["O", "2i", 0.1901, 0.9036, 0.1874], ["O", "2i", 0.2109, 0.6434, 0.3972], ["O", "2i", 0.2776, 0.102, 0.9164], ["O", "2i", 0.2952, 0.0169, 0.5697], ["O", "2i", 0.4543, 0.6069, 0.1872]], "relaxed_in": "r²SCAN", "starting_structure": "a guess, made by putting other elements into another crystal's structure, and relaxing or resizing it with learned potentials"}, "values": {"electron_mass_mₑ": 29, "electron_masses_by_direction_mₑ": {"at 7° from [110]": 12, "at 10° from the normal to the ab plane": "over 50", "at 8° from [1−10]": "over 50"}, "electron_density_of_states_mass_mₑ": 11, "effective_density_of_conduction_states_at_300_K_per_cm3": 9e+20, "conduction_bottom_at": "zone-boundary point k = (0.5, −0.5, 0)", "distance_to_the_next_conduction_band_of_its_spin_eV": 0.04, "distance_to_the_conduction_bottom_of_the_other_spin_eV": 0.48, "hole_mass_mₑ": 24, "hole_masses_by_direction_mₑ": {"along a": 8.5, "at 5° from [01−1]": "over 50", "at 16° from [111]": "over 50"}, "hole_density_of_states_mass_mₑ": 10, "effective_density_of_valence_states_at_300_K_per_cm3": 8.3e+20, "valence_top_at": "zone-boundary point k = (−0.5, 0.5, 0.5)", "distance_to_the_next_valence_band_of_its_spin_eV": "over 3", "distance_to_the_valence_top_of_the_other_spin_eV": "over 3"}, "ground_state": {"method": "r²SCAN", "program": "dft", "energy_above_hull_meV_per_atom": 0, "magnetic_order": "ferromagnetic", "kind_of_order_is_decided_in_this_method": false}, "notes_on_the_results": {"notes": ["Electrons, whose edge lies at the zone-boundary point k = (0.5, −0.5, 0): 11.8 mₑ at 7° from [110], 64 at 10° from the normal to the ab plane and 230 at 8° from [1−10], with a harmonic mean of 28.7. Their density-of-states mass, that of one band with both spins which would hold as many carriers as all their valleys do, is 10.9 mₑ. At the edge's own wavevector, the next band of its spin lies 0.13 eV higher. Among the states within 0.1 eV of the edge, that vertical distance falls to about 0.04 eV. The other spin's edge lies about 0.48 eV higher.", "Holes, whose edge lies at the zone-boundary point k = (−0.5, 0.5, 0.5): 8.50 mₑ along a, 240 at 5° from [01−1] and 450 at 16° from [111], with a harmonic mean of 24.2. Their density-of-states mass, that of one band with both spins which would hold as many carriers as all their valleys do, is 10.3 mₑ. At the edge's own wavevector, the next band of its spin lies 3.78 eV lower. Among the states within 0.1 eV of the edge, that vertical distance falls to about 3.73 eV. The other spin's edge lies about 3.78 eV lower.", "The gap of these bands, 0.98 eV, is well under HSE06's, 2.38, so their edges may be other states than the real ones, or have other shapes.", "The remaining notes are on the crystal's structure and ground state.", "The magnetic order is undecided, since the lowest states are too close to rank with confidence.", "Without a U, the gap in r²SCAN of a compound with moments on an open d shell can be several times too narrow."], "on_the_method": {"known_error": "We have no test on magnets or on bands as narrow as its electrons' and holes', whose masses depend strongly on the functional, and whose real carriers often hop as small polarons."}}, "run_times": {"this_property": ["r²SCAN single point with band energies, 4 runs (24 atoms, 150 k-points, spin-polarised): from 60 s (bands at 87 k-points) to 2.5 min (bands at 320 k-points) on 16 vCPUs (Intel Xeon), summing to 6.2 min.", "BoltzTraP2, band interpolation and Boltzmann transport (24 atoms, 4 bands, 139 irreducible k-points): 4 s on 4 vCPUs (AMD EPYC).", "Together these used 1.7 vCPU-hours."]}}